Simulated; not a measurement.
{"formula": "FrBeCl3", "space_group": "C2/m", "property": "effective masses", "method": {"name": "r²SCAN+rVV10 without spin–orbit coupling or phonons, as the bare bands' conductivity masses, averaged over each edge's carriers at 300 K", "program": "The DFT code and BoltzTraP2 26.3.1"}, "notes": ["A carrier's mass is the harmonic mean over directions.", "The distance to the next band is the least at one k-point, among the states within 0.1 eV of the edge.", "Spin–orbit coupling on its heavy atoms can change the masses markedly.", "Coordinates of k are in the reciprocal axes of the conventional cell.", "The remaining notes are on the crystal's structure and ground state.", "Nearly all the compounds of Fr from which the hull is built are copies of like elements' compounds, so a missing competing phase is likelier than usual.", "The gap of a halide in r²SCAN+rVV10 is typically 25 to 35% too narrow, by our tests."], "caution": "Some of these results are doubtful; see the notes after them.", "structure": {"cell": {"a": 11.252, "b": 9.03, "c": 5.643, "beta": 89.04}, "sites": [["Fr", "4i", 0.1767, 0, 0.7074], ["Be", "4g", 0, 0.3466, 0], ["Cl", "4i", 0.3979, 0, 0.1917], ["Cl", "8j", 0.0994, 0.2252, 0.211]], "relaxed_in": "r²SCAN+rVV10", "starting_structure": "a guess, made by putting other elements into another crystal's structure, with its cell estimated from like compounds, by learned potentials and a fit to DFT's volumes"}, "values": {"electron_mass_mₑ": 0.39, "electron_masses_by_direction_mₑ": {"along b": 0.37, "at 2° from a": 0.38, "at 2° from the normal to the ab plane": 0.4}, "electron_density_of_states_mass_mₑ": 0.38, "effective_density_of_conduction_states_at_300_K_per_cm3": 5.9e+18, "conduction_bottom_at": "Γ", "distance_to_the_next_conduction_band_eV": 0.62, "hole_mass_mₑ": 6.8, "hole_masses_by_direction_mₑ": {"along b": 3.6, "at 6° from the normal to the ab plane": 7.5, "at 6° from a": 33}, "hole_density_of_states_mass_mₑ": 12, "effective_density_of_valence_states_at_300_K_per_cm3": 1.1e+21, "valence_top_at": "zone-boundary point k = (0.5, 0.5, 0.5)", "distance_to_the_next_valence_band_eV": 0.0}, "ground_state": {"method": "r²SCAN+rVV10", "program": "dft", "energy_above_hull_meV_per_atom": 0, "magnetic_order": "none"}, "notes_on_the_results": {"notes": ["HSE06 puts the valence top near k = (0, 0.45, 0.5), so the holes' masses may differ from these."], "on_the_method": {"known_error": "We have no test on bands as narrow as its holes', whose masses depend strongly on the functional, and whose real carriers often hop as small polarons, while in our tests the electrons' masses of 12 semiconductors were 8% off HSE06's."}}, "run_times": {"this_property": ["r²SCAN+rVV10 single point with band energies, 5 runs (10 atoms, 30 k-points): from 11 s (bands at 59 k-points) to 25 s (bands at 320 k-points) on 16 vCPUs (Intel Xeon), summing to 1.8 min.", "r²SCAN+rVV10 single point with band energies, 2 runs (10 atoms, 30 k-points): 15 s (bands at 42 k-points) and 27 s (bands at 1 k-point) on 4 vCPUs.", "BoltzTraP2, band interpolation and Boltzmann transport (10 atoms, 8 bands, 612 irreducible k-points): 25 s on 4 vCPUs (AMD EPYC).", "Together these used 32 vCPU-minutes."]}}